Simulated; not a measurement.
{"formula": "Y4FeB14", "space_group": "P4/mnc", "property": "altermagnetism and spin splitting", "method": {"name": "r²SCAN", "program": "dft", "known_error": "Its classing of a given order agreed with a second analysis for all 137 antiferromagnets in our tests, so it is as sure as the calculated order and structure."}, "notes": ["The remaining notes are on the crystal's structure and ground state.", "r²SCAN can give a metal moments that are too large, or that the real one lacks, and can choose the wrong order."], "caution": "The crystal's structure or ground state is in some doubt; see the notes after the results.", "values": {"is_altermagnet": false, "largest_spin_moment_within_a_sphere_μB": 0.6, "best_other_order_less_best_altermagnet_meV_per_magnetic_atom": -24}, "structure": {"cell": {"a": 7.21, "c": 7.552}, "sites": [["Y", "8h", 0.1919, 0.3287, 0], ["Fe", "2a", 0, 0, 0], ["B", "4e", 0, 0, 0.3885], ["B", "8g", 0.0872, 0.5872, 0.25], ["B", "16i", 0.0381, 0.8265, 0.2307]], "relaxed_in": "r²SCAN", "starting_structure": "a guess, made by putting other elements into another crystal's structure, and relaxing or resizing it with learned potentials"}, "ground_state": {"method": "r²SCAN", "program": "dft", "energy_above_hull_meV_per_atom": 0, "magnetic_order": "antiferromagnetic", "kind_of_order_is_decided_in_this_method": false}, "notes_on_the_results": {"notes": ["In the calculated order, spins are opposed in half of the Fe–Fe pairs at 6.34 Å and in none at 7.21 Å. The real crystal's pattern can be another.", "It isn't an altermagnet, since a translation takes one spin's atoms to the other's, which makes the two spins' bands the same at every k-point. Of the orders that were searched, the best altermagnet lies 24 meV per Fe higher. That compares the best order of each sort on the structure and k-points of the search's rougher runs, and so leaves out what each gains by relaxing.", "The remaining notes are on the crystal's structure and ground state.", "The magnetic order is undecided, since the lowest states are too close to rank with confidence."]}}